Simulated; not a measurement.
{"series": "Paramagnetic Ni as an interstitial, at the charge +3, with S = 1/2", "what_changes": "the host or the site, and with them perhaps the atom that holds the spin", "about": "These values are gathered from the members' own records, and the series may have further members that aren't given here. A pair of members is compared in the methods that have both. The methods disagree on it if two put it in opposite orders, each by more than any stated margin, and it's otherwise too close to tell if one is within that margin. Signs are counted likewise. A percentage is null where the mean size is within the margin. Agreement between methods doesn't show that they're right.", "quantities": [{"quantity": "the isotropic hyperfine coupling of ⁶¹Ni, in MHz", "methods_and_checks": ["These are calculated by DFT in VASP, in HSE06, a dielectric-dependent PBE0, r²SCAN and PBEsol, all at HSE06's static structure, with no spin–orbit coupling. Even in the hybrids, a small isotropic part can be off by tens of per cent or more for that reason, as each record's tests on radicals show. Each cell has one k-point. For the same spin density a coupling goes as 1/S. Against measured couplings, HSE06's median error in size was 7% for nuclei other than transition-metal guests' own, which passed our check, and 39% for those, which missed it: d³ and d⁵ ions were too small, and the d⁷ and d⁸ ions of Co, Ni and Cu too large."], "members": [{"member": "Ni_i(+3) in monoclinic HfO₂", "note": "the PAW file's error in its metal's a is large", "HSE06": -116.0, "DD-PBE0": -117.0, "r²SCAN": -127.0, "PBEsol": -107.0}, {"member": "Ni_i(+3) in α-Al₂O₃", "note": "the PAW file's error in its metal's a is large", "HSE06": 59.2, "DD-PBE0": 62.1, "r²SCAN": 52.3, "PBEsol": 41.2}], "agreement": {"margin": 1.0, "all methods": {"on_each_member's_sign": {"agree": 2, "disagree": 0}, "on_each_pair's_order": {"agree": 1, "disagree": 0}}, "DD-PBE0 against HSE06": {"on_each_member's_sign": {"agree": 2, "disagree": 0}, "on_each_pair's_order": {"agree": 1, "disagree": 0}, "mean_difference": 0.95, "mean_absolute_difference_as_percent_of_the_mean_size": 2.2, "mean_absolute_difference_in_changes_between_members_as_percent_of_their_mean_size": 2.2}, "r²SCAN against HSE06": {"on_each_member's_sign": {"agree": 2, "disagree": 0}, "on_each_pair's_order": {"agree": 1, "disagree": 0}, "mean_difference": -8.95, "mean_absolute_difference_as_percent_of_the_mean_size": 10.2, "mean_absolute_difference_in_changes_between_members_as_percent_of_their_mean_size": 2.3}, "PBEsol against HSE06": {"on_each_member's_sign": {"agree": 2, "disagree": 0}, "on_each_pair's_order": {"agree": 1, "disagree": 0}, "mean_difference": -4.5, "mean_absolute_difference_as_percent_of_the_mean_size": 15.4, "mean_absolute_difference_in_changes_between_members_as_percent_of_their_mean_size": 15.4}}}, {"quantity": "the net spin in the space that is nearer to the guest than to any other atom, in electrons", "methods_and_checks": ["These are calculated by DFT in VASP, in HSE06, a dielectric-dependent PBE0, r²SCAN and PBEsol, all at HSE06's static structure, with no spin–orbit coupling. Even in the hybrids, a small isotropic part can be off by tens of per cent or more for that reason, as each record's tests on radicals show. Each cell has one k-point. For the same spin density a coupling goes as 1/S. Against measured couplings, HSE06's median error in size was 7% for nuclei other than transition-metal guests' own, which passed our check, and 39% for those, which missed it: d³ and d⁵ ions were too small, and the d⁷ and d⁸ ions of Co, Ni and Cu too large."], "members": [{"member": "Ni_i(+3) in monoclinic HfO₂", "note": "the PAW file's error in its metal's a is large", "HSE06": 0.96, "DD-PBE0": 0.934, "r²SCAN": 0.853, "PBEsol": 0.642}, {"member": "Ni_i(+3) in α-Al₂O₃", "note": "the PAW file's error in its metal's a is large", "HSE06": 0.807, "DD-PBE0": 0.84, "r²SCAN": 0.785, "PBEsol": 0.674}], "agreement": {"margin": 0.02, "all methods": {"on_each_member's_sign": {"agree": 2, "disagree": 0}, "on_each_pair's_order": {"agree": 0, "disagree": 1}}, "DD-PBE0 against HSE06": {"on_each_member's_sign": {"agree": 2, "disagree": 0}, "on_each_pair's_order": {"agree": 1, "disagree": 0}, "mean_difference": 0.0035, "mean_absolute_difference_as_percent_of_the_mean_size": 3.3, "mean_absolute_difference_in_changes_between_members_as_percent_of_their_mean_size": 38.6}, "r²SCAN against HSE06": {"on_each_member's_sign": {"agree": 2, "disagree": 0}, "on_each_pair's_order": {"agree": 1, "disagree": 0}, "mean_difference": -0.0645, "mean_absolute_difference_as_percent_of_the_mean_size": 7.3, "mean_absolute_difference_in_changes_between_members_as_percent_of_their_mean_size": 55.6}, "PBEsol against HSE06": {"on_each_member's_sign": {"agree": 2, "disagree": 0}, "on_each_pair's_order": {"agree": 0, "disagree": 1}, "mean_difference": -0.225, "mean_absolute_difference_as_percent_of_the_mean_size": 25.5, "mean_absolute_difference_in_changes_between_members_as_percent_of_their_mean_size": 120.9}}}]}